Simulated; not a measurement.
{"property": "wetting of a surface by a metal: the energies of its first pseudomorphic layers", "metal": "Ru", "substrate": "Ag(100)", "series": ["Whole layers on Ag(100), by the metal", "Whole layers of Ru, by the substrate"], "slab": "The slab was cut from the bulk crystal, and its lowest 2 atoms are held. Its cell has 9 atoms.", "method": "Plane-wave PAW DFT, with a dipole correction, a 17×17 k-mesh and 0.15 eV of Gaussian smearing, from which the energies are extrapolated to none. r²SCAN+rVV10 (cutoff 450 eV) chose the structures. PBEsol (420 eV), rev-vdW-DF2 (420 eV) and RPBE (420 eV) relaxed those again wherever they give a value, with no wider search. Each of these has its own lattice constant. In the DFT code each final energy had a search for lower electronic states with collinear spins, which doesn't try every magnetic order. There is no spin–orbit, zero-point or thermal term, and no vibrations were calculated. The free atom is in each method's lowest state, which needn't be the real atom's.", "search": "Each layer has one atom in the face's smallest cell. It was relaxed from each deep hollow of the best stack so far. Each method then relaxed the best again from a shifted start with no symmetry, while the other places may be saddles. The buried layer began as the first, with its atom and the substrate's top one swapped. The face's smallest cell allows nothing with a longer period, such as a slightly denser or looser layer, a dislocation, a ripple, or an alloy or antiferromagnetic order within a layer, any of which could lie lower. The clean face is unreconstructed too, which favours wetting where the real one reconstructs.", "definitions": "A layer's energy is the best stack's with it less the best without it, for each atom, over the unstrained bulk metal. If the first is negative, a whole layer is lower than large islands on this bare surface, so the metal wets it in equilibrium. If it's positive, this pseudomorphic layer alone doesn't wet.", "known_errors": "This method missed our own mark against measurements. In r²SCAN+rVV10 the first layer's sign gave the observed growth in 29 of 35 pairs, and wrongly said 'wets' in 1 and 'does not wet' in 5, while guessing that metals alone are wetted gets 29. Most of the latter misses are cobalt's. Real growth needn't be in equilibrium, and no nitride or carbide was among those pairs. On twelve of their own faces, metals' layers, which should be zero, were within 0.04 eV of it (about 1% of their cohesive energies). The smallest cell can hold a layer that isn't stable. Growing a stack layer by layer can miss a lower one. ", "layers'_energies_over_the_bulk_metal_eV": {"layer 1": {"r²SCAN+rVV10": 2.02, "PBEsol": 2.32, "rev-vdW-DF2": 2.26, "RPBE": 2.19}, "layer 2": {"r²SCAN+rVV10": -0.24, "PBEsol": -0.46, "rev-vdW-DF2": -0.42, "RPBE": -0.38}, "layer 3": {"r²SCAN+rVV10": 0.84, "PBEsol": 0.83, "rev-vdW-DF2": 0.85, "RPBE": 0.94}}, "agreement_on_the_sign": {"layer 1": "all 4 methods agree", "layer 2": "all 4 methods agree", "layer 3": "all 4 methods agree"}, "first_layer's_change_of_the_surface_energy_J_per_m2": {"r²SCAN+rVV10": 3.9, "PBEsol": 4.52, "rev-vdW-DF2": 4.29, "RPBE": 3.96}, "first_layer's_binding_against_free_atoms_eV": {"r²SCAN+rVV10": 4.65, "PBEsol": 5.45, "rev-vdW-DF2": 4.9, "RPBE": 3.78}, "first_layer_buried_under_the_substrate's_top_layer_over_lying_on_it_eV": {"r²SCAN+rVV10": -0.55, "PBEsol": -0.7, "rev-vdW-DF2": -0.66, "RPBE": -0.63}, "free_atom's_unpaired_electrons": {"r²SCAN+rVV10": 4.0, "PBEsol": 4.0, "rev-vdW-DF2": 4.0, "RPBE": 4.0}, "bulk_metal_cohesive_energy_eV": {"r²SCAN+rVV10": 6.67, "PBEsol": 7.77, "rev-vdW-DF2": 7.16, "RPBE": 5.98}, "in_r²SCAN+rVV10": {"surface_cell_ang": [[2.883, 0.0], [0.0, 2.883]], "bulk_metal": "hcp, with a = 2.697 Å and c = 4.253 Å", "principal_strains_of_the_layers_percent": {"against bcc (100) at the same volume per atom": [-3.6, -3.6]}, "clean_slab": {"work_function_eV": 4.29}, "with 1 layer": {"neighbours_beneath_from_the_first_layer_up": ["4 Ag at 2.82 Å, and straight above Ag at a depth of 3.99 Å"], "bader_charges_from_the_first_layer_up_e": [0.03], "Hirshfeld_moments_from_the_first_layer_up_muB": [2.27], "top_layer's_d_band_centre_within_-10_to_8_eV_of_the_Fermi_level_eV": -1.07, "work_function_eV": 4.59, "atoms_ang": ["Ag 0.000 0.000 2.000", "Ag 1.441 1.441 4.038", "Ag 0.000 0.000 6.086", "Ag 1.441 1.441 8.132", "Ag 0.000 0.000 10.174", "Ag 1.441 1.441 12.216", "Ag 0.000 0.000 14.257", "Ag 1.441 1.441 16.298", "Ag 0.000 0.000 18.337", "Ru 1.441 1.441 20.293"]}, "with 2 layers": {"neighbours_beneath_from_the_first_layer_up": ["4 Ag at 2.91 Å, and straight above Ag at a depth of 4.10 Å", "4 Ru at 2.50 Å, and straight above Ag at a depth of 3.52 Å"], "bader_charges_from_the_first_layer_up_e": [0.04, -0.01], "Hirshfeld_moments_from_the_first_layer_up_muB": [0.53, 0.87], "top_layer's_d_band_centre_within_-10_to_8_eV_of_the_Fermi_level_eV": -1.46, "work_function_eV": 4.66, "atoms_ang": ["Ag 0.000 0.000 2.000", "Ag 1.441 1.441 4.038", "Ag 0.000 0.000 6.088", "Ag 1.442 1.442 8.135", "Ag 0.000 0.000 10.179", "Ag 1.442 1.442 12.224", "Ag 0.001 0.001 14.267", "Ag 1.442 1.442 16.307", "Ag 0.001 0.001 18.336", "Ru 1.442 1.442 20.406", "Ru 2.884 2.884 21.860"]}, "with 3 layers": {"neighbours_beneath_from_the_first_layer_up": ["4 Ag at 2.86 Å, and straight above Ag at a depth of 4.02 Å", "4 Ru at 2.63 Å, and straight above Ag at a depth of 3.66 Å", "4 Ru at 2.64 Å, and straight above Ru at a depth of 3.34 Å"], "bader_charges_from_the_first_layer_up_e": [0.01, 0.03, -0.01], "Hirshfeld_moments_from_the_first_layer_up_muB": [0.78, 0.38, 1.55], "top_layer's_d_band_centre_within_-10_to_8_eV_of_the_Fermi_level_eV": -1.25, "work_function_eV": 4.62, "atoms_ang": ["Ag 0.000 0.000 2.000", "Ag 1.441 1.441 4.038", "Ag -0.001 -0.001 6.087", "Ag 1.440 1.440 8.134", "Ag -0.003 -0.003 10.178", "Ag 1.438 1.438 12.220", "Ag -0.004 -0.004 14.264", "Ag 1.436 1.436 16.302", "Ag -0.006 -0.006 18.324", "Ru 1.436 1.436 20.326", "Ru 2.877 2.877 21.980", "Ru 4.319 4.319 23.662"]}, "with the buried layer": {"top_atoms_ang": ["Ag 0.000 0.000 14.263", "Ag 1.441 1.441 16.297", "Ru 0.000 0.000 18.272", "Ag 1.441 1.441 20.194"]}}, "run_times": ["r²SCAN+rVV10 relaxation of a bulk metal in the DFT code, 2 runs (1 to 2 atoms): 8 to 12 s each on 8 vCPUs (AMD EPYC).", "r²SCAN+rVV10 relaxation of a clean slab (9 atoms): 79 s on 16 vCPUs (AMD EPYC).", "r²SCAN+rVV10 relaxation of whole layers, with the search for lower states, in the DFT code, 4 runs (10 to 12 atoms): 232 to 318 s each on 8 vCPUs (AMD EPYC).", "r²SCAN+rVV10 relaxation of whole layers from a shifted start, with no symmetry, in the DFT code, 8 runs (10 to 12 atoms): 102 to 273 s each on 8 vCPUs (AMD EPYC).", "PBEsol relaxation of a bulk metal in the DFT code, 2 runs (1 to 2 atoms): 8 s each on 8 vCPUs (AMD EPYC).", "PBEsol relaxation of a clean slab (9 atoms): 8 s on 16 vCPUs (AMD EPYC).", "PBEsol relaxation of whole layers, with the search for lower states, in the DFT code, 4 runs (10 to 12 atoms): 92 to 132 s each on 8 vCPUs (AMD EPYC).", "PBEsol relaxation of whole layers from a shifted start, with no symmetry, in the DFT code, 4 runs (10 to 12 atoms): 63 to 219 s each on 8 vCPUs (AMD EPYC).", "rev-vdW-DF2 relaxation of a bulk metal in the DFT code, 2 runs (1 to 2 atoms): 6 to 9 s each on 8 vCPUs (AMD EPYC).", "rev-vdW-DF2 relaxation of a clean slab (9 atoms): 9 s on 16 vCPUs (AMD EPYC).", "rev-vdW-DF2 relaxation of whole layers, with the search for lower states, in the DFT code, 4 runs (10 to 12 atoms): 80 to 156 s each on 8 vCPUs (AMD EPYC).", "rev-vdW-DF2 relaxation of whole layers from a shifted start, with no symmetry, in the DFT code, 4 runs (10 to 12 atoms): 65 to 180 s each on 8 vCPUs (AMD EPYC).", "RPBE relaxation of a bulk metal in the DFT code, 2 runs (1 to 2 atoms): 8 s each on 8 vCPUs (AMD EPYC).", "RPBE relaxation of a clean slab (9 atoms): 9 s on 16 vCPUs (AMD EPYC).", "RPBE relaxation of whole layers, with the search for lower states, in the DFT code, 4 runs (10 to 12 atoms): 72 to 170 s each on 8 vCPUs (AMD EPYC).", "RPBE relaxation of whole layers from a shifted start, with no symmetry, in the DFT code, 4 runs (10 to 12 atoms): 70 to 125 s each on 8 vCPUs (AMD EPYC).", "r²SCAN+rVV10 single point of a clean slab, with the search for lower states, in the DFT code (9 atoms): 64 s on 16 vCPUs (AMD EPYC).", "r²SCAN+rVV10 states of a free atom in the DFT code (1 atoms): 40 s on 8 vCPUs (AMD EPYC).", "PBEsol single point of a clean slab, with the search for lower states, in the DFT code (9 atoms): 35 s on 16 vCPUs (AMD EPYC).", "PBEsol states of a free atom in the DFT code (1 atoms): 14 s on 8 vCPUs (AMD EPYC).", "rev-vdW-DF2 single point of a clean slab, with the search for lower states, in the DFT code (9 atoms): 39 s on 16 vCPUs (AMD EPYC).", "rev-vdW-DF2 states of a free atom in the DFT code (1 atoms): 24 s on 8 vCPUs (AMD EPYC).", "RPBE single point of a clean slab, with the search for lower states, in the DFT code (9 atoms): 39 s on 16 vCPUs (AMD EPYC).", "RPBE states of a free atom in the DFT code (1 atoms): 16 s on 8 vCPUs (AMD EPYC)."]}